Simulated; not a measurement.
{"material": "Pm-3m TiIr₃(111) on R-3c AlF₃(0001)", "family": "metals on semiconductors and insulators", "design": {"substrate": "AlF3", "film": "TiIr3", "fit": 1}, "method": "One abrupt interface between two stoichiometric slabs in vacuum, at 0 K, with the film strained to the substrate. Indices are on the axes of each space group's standard setting. Each crystal was relaxed beforehand in r²SCAN+rVV10 in VASP. The learned potential PET-MAD ranked its faces and endings, and with D3 chose the arrangement, and but for magnetic metals and some other magnets set the film's thinning and inner displacements and each slab's far face, which DFT holds as they are. r²SCAN+rVV10 in our DFT code (PAW, 480 eV, dipole correction) relaxed up to 6 Å on each side of the interface, and the same atoms of each slab alone, for up to three pairs of endings. The values are those of the pair with the highest work of separation less the cost of its two cuts, which is the potential's less what the bare slabs gain in DFT. Band edges are those of the unstrained bulk crystals in HSE06, plus any spin–orbit shift from r²SCAN in VASP, lined up by the atoms' potentials in each slab's middle, and followed to the interface along any field there.", "check_against_measurements": {"summary": "The barriers were compared with published measurements on 249 pairs, whatever face was measured and with a pair's two barriers related by its measured gap, and were 0.45 eV off for electrons and 0.53 for holes (root mean square), with the largest misses on wide gaps. Their differences between two substrates under one metal beat predicting none, though for electrons only narrowly without the gaps of over 5 eV, but those between two metals on one substrate didn't: they were 0.44 eV off against 0.38, though 70% of those measured at 0.2 eV or more had the right sign. The works were compared with those of 62 pairs, mostly from liquid drops on ceramics or glass and then raised by 28% (the median by which the solid metals' calculated surface energies exceed their liquids' measured surface tensions), and were 0.76 J/m² too high on average, most of all on nitrides, SiC and diamond, and their differences were worse than predicting none (1.04 against 0.54 J/m²). The dipole is unchecked. Where two metals' barriers were calculated to differ by 0.65 eV or more, the measured difference was typically a third of that, so a ranking of metals is the calculation's, and may not hold in real contacts. The 25 electron barriers that were calculated at 0.6 eV or less, with 1.5 eV or more for holes, were 0.5 eV too low on average. About a fifth of the library was added after this comparison: most of its magnets, ordered alloys and semimetals, every crystal of over 24 atoms, and those with Pr, Nd or a noble gas. Eleven electron barriers with those metals, seven of them Cr's, were then 0.77 eV off, or 0.43 without Cr on BN, which was 2.2 eV too low. Three more were stopped unfinished.", "properties": {"electron barrier": {"bar": "missed, with an error in a change of substrate of 0.63 eV, against a bar of 0.40 and 1.31 for predicting no change", "least_change_taken_as_resolved": "0.65 eV"}, "hole barrier": {"bar": "missed, with an error in a change of substrate of 0.80 eV, against a bar of 0.40 and 1.71 for predicting no change", "least_change_taken_as_resolved": "0.8 eV"}}, "failed": {"a barrier's change between two metals on one substrate": "an error of 0.44 eV, against a bar of 0.40 and 0.38 for predicting no change", "work of separation": "an error in a change of 1.04 J/m², against a bar of 0.45 and 0.54 for predicting no change"}}, "known_limit": "Against measurements of liquid metals on crystals with a gap, this method's works of separation did worse than predicting no change. They are those of ideal, clean faces, and can be many times the measured ones, above all on diamond, SiC and nitrides. Our DFT code often warns that a k-mesh, which is shifted off Γ, lacks the crystal's symmetry. For 107 bulk crystals with that warning, the HSE06 gaps were within 0.1 eV of VASP's. Its effect on the slabs is untested.", "warnings": ["Nothing tests how far the two crystals would react in time, or whether this interface could be grown. Other faces, endings or oxygen contents can give very different values."], "caution": "Some of these results are doubtful; see the notes after them.", "substrate": {"formula": "AlF3", "space_group": "R-3c", "lattice_lengths_A": [4.795, 4.795, 12.48], "face": "(0001)", "cells_in_the_ending": 2, "outer_planes_before_relaxing": "F₃, Al₂ at 1.0 Å, F₆ at 2.1 Å", "on_the_relaxed_bare_face": "each element's outermost atom lies at a depth of 0.0 Å for F and 1.4 Å for Al", "hse06_gap_eV": 10.75, "r2scan_rvv10_gap_without_spin_orbit_coupling_eV": 9.22, "spin_orbit_coupling_included": false, "bare_ionisation_energy_eV": 14.48, "bare_electron_affinity_eV": 3.74}, "film": {"formula": "TiIr3", "space_group": "Pm-3m", "lattice_lengths_A": [3.841, 3.841, 3.841], "face": "(111)", "cells_in_the_ending": 1, "outer_planes_before_relaxing": "TiIr₃, TiIr₃ at 2.2 Å", "on_the_relaxed_bare_face": "each element's outermost atom lies at a depth of 0.0 Å for Ir and 0.0 Å for Ti", "note": "The lattice lengths are the unstrained crystal's, and the bare levels the strained film's.", "bare_work_function_eV": 5.03}, "fit": "3 cells of TiIr₃(111) on 4 of AlF₃(0001), with [1-21] along [1-210], in 79.7 Å² and 216 atoms; the film is strained by +1.9% and +1.9% in the plane and −0.7% along its normal", "values": {"electron_barrier_eV": 3.84, "hole_barrier_eV": 6.91, "work_of_separation_J_per_m2": 1.04, "shortest_distance_across_A": 2.0, "interface_dipole_eV": -2.55}, "standard_errors": {}, "definitions": {"electron_barrier_eV": "The substrate's conduction edge less the Fermi level.", "hole_barrier_eV": "The Fermi level less the substrate's valence edge.", "work_of_separation_J_per_m2": "The energy to part the interface into two relaxed slabs, with the film still strained.", "shortest_distance_across_A": "The shortest distance between an atom of the substrate and one of the film.", "interface_dipole_eV": "How far joining raises the film's levels against the substrate's, from where a common vacuum level puts them."}, "search": ["the learned potential PET-MAD, with D3's dispersion, relaxed 32 placings of 2 pairs of endings, and has a work of separation of 1.08 J/m² for this one", "AlF₃(0001) is made neutral by a partly filled outer plane, and ends, before relaxing and in 2 cells of its face, in F₃, Al₂ at 1.0 Å, F₆ at 2.1 Å", "TiIr₃ ends, before relaxing and in one cell of its face, in TiIr₃, TiIr₃ at 2.2 Å"], "other_endings": ["in the same DFT with AlF₃ ending in F, Al at 1.0 Å, F₅ at 2.1 Å, which ranks 0.32 J/m² behind: electron barrier 4.55 eV, hole barrier 6.19 eV, dipole −2.14 eV and work of separation 0.66 J/m², with a bare ionisation energy of 13.37 eV for AlF₃ and Ti–F nearest across (its joined cell's furthest atom, of F, moved 2.18 Å; less sure, for a rearranged joined cell and a rearranged bare slab)"], "bonding": "shortest distance across 2.00 Å (Ti–F, the film's atom first); contacts within 1.17 times their covalent radii and 0.7 Å of both atoms' shortest: Ti–F 2.5 per nm² at 2.00 Å, Ir–F 5.0 per nm² at 2.15–2.17 Å, Ir–Al 2.5 per nm² at 2.69–2.71 Å", "structure": {"cell_A": [[-9.59, 0.0, 0.0], [4.795, -8.305, 0.0], [0.0, 0.0, 46.08]], "symbols": "F F F Al Al F F F F F F Al Al F F F F F F Al Al F F F F F F Al Al F F F F F F Al Al F F F F F F Al Al F F F F F F Al Al F F F F F F Al Al F F F F F F Al Al F F F F F F Al Al F F F F F F Al Al F F F F F F Al Al F F F F F F Al Al F F F F F F Al Al F F F F F F Al Al F F F F F F Al Al F F F F F F Al Al F F F F F F Al Al F F F Ti Ir Ir Ir Ti Ir Ir Ir Ti Ir Ir Ir Ti Ir Ir Ir Ti Ir Ir Ir Ti Ir Ir Ir Ti Ir Ir Ir Ti Ir Ir Ir Ti Ir Ir Ir Ti Ir Ir Ir Ti Ir Ir Ir Ti Ir Ir Ir Ti Ir Ir Ir Ti Ir Ir Ir Ti Ir Ir Ir Ti Ir Ir Ir Ti Ir Ir Ir Ti Ir Ir Ir", "substrate_atoms": 144, "positions_from_the_learned_potential_A": [[-4.76, -2.75, 7.1], [-1.06, -4.08, 7.7], [0.32, -1.86, 7.31], [-4.78, -2.74, 8.71], [-0.17, -2.9, 8.48], [-1.51, -2.47, 9.6], [0.56, -4.13, 9.62], [-1.46, -5.79, 9.66], [-3.9, -6.66, 9.51], [-4.33, -4.22, 9.5], [0.88, -1.7, 9.68], [-2.36, -1.34, 10.66], [-4.87, -5.57, 10.64], [-0.95, -4.41, 11.7], [-2.9, -2.76, 11.68], [-0.93, -1.12, 11.72], [-5.74, -4.39, 11.68], [-5.27, -6.93, 11.72], [-3.38, -5.26, 11.65], [-2.41, -4.15, 12.73], [-9.58, -0.0, 12.75], [0.96, -3.88, 13.78], [0.48, -1.38, 13.78], [-1.44, -3.04, 13.78], [-3.84, -3.88, 13.78], [-1.91, -5.54, 13.78], [-3.84, -7.19, 13.78], [0.0, -2.77, 14.82], [-4.8, -2.77, 14.82], [-0.96, -1.66, 15.86], [-0.48, -4.15, 15.86], [1.44, -2.5, 15.86], [-3.35, -5.81, 15.86], [-5.28, -4.15, 15.86], [-3.35, -2.5, 15.86], [-2.4, -1.38, 16.9], [-4.8, -5.54, 16.9], [-6.24, -5.26, 17.94], [-4.31, -6.92, 17.94], [0.96, -4.43, 17.94], [-1.44, -5.26, 17.94], [-1.91, -2.77, 17.94], [-3.84, -4.43, 17.94], [0.0, -0.0, 18.98], [-2.4, -4.15, 18.98], [1.44, -3.04, 20.02], [-0.48, -1.38, 20.02], [-5.75, -3.88, 20.02], [-3.35, -3.04, 20.02], [-2.88, -5.54, 20.02], [-0.96, -3.88, 20.02], [0.02, -2.77, 21.04], [-4.82, -2.77, 21.06], [-3.84, -6.59, 22.18], [-4.42, -4.13, 22.19], [0.92, -1.7, 22.2], [-1.45, -2.55, 22.06], [0.61, -4.17, 22.03], [-1.43, -5.75, 22.02], [-4.84, -5.55, 23.26], [-2.37, -1.38, 23.02], [-5.82, -4.56, 24.46], [-5.11, -6.96, 24.39], [-3.41, -5.14, 24.27], [-0.88, -4.27, 23.95], [-3.03, -2.74, 24.02], [-0.95, -1.21, 24.14], [2.24, -4.25, 25.44], [-2.24, -4.02, 24.98], [-1.8, -5.32, 26.03], [0.59, -3.87, 26.09], [-1.77, -2.71, 26.0], [-2.36, -6.9, 7.1], [1.34, -8.23, 7.7], [2.72, -6.01, 7.31], [-2.38, -6.89, 8.71], [2.22, -7.05, 8.48], [0.88, -6.62, 9.6], [2.95, -8.28, 9.62], [-3.86, -1.64, 9.66], [-6.3, -2.5, 9.51], [-6.73, -0.06, 9.5], [3.28, -5.86, 9.68], [0.04, -5.49, 10.66], [-7.27, -1.41, 10.64], [-3.35, -0.26, 11.7], [-0.5, -6.91, 11.68], [1.46, -5.27, 11.72], [-8.13, -0.23, 11.68], [-7.67, -2.78, 11.72], [-5.78, -1.11, 11.65], [-0.01, -8.3, 12.73], [-7.18, -4.15, 12.75], [3.35, -8.03, 13.78], [2.88, -5.54, 13.78], [0.96, -7.19, 13.78], [-1.44, -8.03, 13.78], [-4.31, -1.38, 13.78], [-6.24, -3.04, 13.78], [2.4, -6.92, 14.82], [-2.4, -6.92, 14.82], [1.44, -5.81, 15.86], [-2.88, -0.0, 15.86], [3.84, -6.65, 15.86], [-5.75, -1.66, 15.86], [-7.68, -0.0, 15.86], [-0.96, -6.65, 15.86], [-0.0, -5.54, 16.9], [-7.19, -1.38, 16.9], [-8.63, -1.11, 17.94], [-6.71, -2.77, 17.94], [-1.44, -0.27, 17.94], [-3.84, -1.11, 17.94], [0.48, -6.92, 17.94], [-6.24, -0.27, 17.94], [2.4, -4.15, 18.98], [-4.8, -0.0, 18.98], [3.84, -7.19, 20.02], [1.91, -5.54, 20.02], [-3.35, -8.03, 20.02], [-0.96, -7.19, 20.02], [-5.28, -1.38, 20.02], [1.44, -8.03, 20.02], [2.42, -6.93, 21.04], [-2.41, -6.92, 21.07], [-6.25, -2.45, 22.16], [-2.02, -8.29, 22.19], [3.32, -5.86, 22.22], [0.97, -6.69, 22.07], [-1.81, -0.02, 22.03], [-3.84, -1.6, 22.03], [-7.25, -1.4, 23.24], [0.04, -5.52, 23.04], [-8.2, -0.42, 24.45], [-7.55, -2.81, 24.36], [-5.8, -1.04, 24.27], [-3.3, -0.16, 23.97], [-0.63, -6.92, 23.97], [1.41, -5.35, 24.23], [-0.18, -0.16, 25.42], [0.12, -8.19, 24.96], [-4.27, -1.1, 26.15], [2.97, -8.08, 25.97], [0.43, -6.9, 26.05], [-7.44, -1.01, 38.89], [-5.06, -5.15, 38.98], [2.18, -3.79, 38.98], [-5.06, -2.43, 38.98], [-5.84, -3.8, 36.89], [-3.44, -7.94, 36.84], [-5.84, -1.02, 36.84], [1.35, -2.4, 36.84], [0.55, -3.79, 34.63], [-6.64, -2.4, 34.63], [0.55, -1.02, 34.63], [2.95, -5.17, 34.63], [-7.44, -1.02, 32.48], [-5.05, -5.17, 32.44], [2.16, -3.79, 32.43], [-5.04, -2.41, 32.43], [-5.85, -3.8, 30.16], [-3.45, -7.96, 30.24], [-5.83, -1.03, 30.25], [1.35, -2.41, 30.21], [0.6, -3.77, 28.08], [-6.62, -2.41, 28.07], [-9.03, -0.91, 27.9], [-6.62, -5.1, 27.93], [-2.64, -3.78, 38.89], [-0.26, -7.92, 38.98], [-2.62, -6.56, 38.98], [-0.26, -5.2, 38.98], [-1.04, -6.56, 36.89], [-3.44, -2.4, 36.84], [-1.04, -3.79, 36.84], [-3.44, -5.17, 36.84], [-4.24, -6.56, 34.63], [-1.84, -5.17, 34.63], [-4.24, -3.79, 34.63], [-1.84, -7.94, 34.63], [-2.64, -3.79, 32.48], [-0.24, -7.95, 32.44], [-2.64, -6.56, 32.43], [-0.23, -5.18, 32.42], [-1.03, -6.56, 30.2], [-3.41, -2.39, 30.25], [-1.03, -3.79, 30.22], [-3.44, -5.19, 30.26], [-4.27, -6.56, 28.17], [-1.89, -5.2, 28.15], [-4.31, -3.81, 28.12], [-1.83, -7.92, 28.15], [2.15, -6.55, 38.89], [-0.26, -2.38, 38.98], [-2.62, -1.02, 38.98], [4.53, -7.96, 38.98], [-1.04, -1.03, 36.89], [1.35, -5.17, 36.84], [3.75, -6.56, 36.84], [1.35, -7.94, 36.84], [-4.24, -1.02, 34.63], [2.95, -7.94, 34.63], [0.55, -6.56, 34.63], [-1.84, -2.4, 34.63], [2.15, -6.56, 32.47], [-0.23, -2.4, 32.42], [-2.63, -1.02, 32.43], [4.55, -7.94, 32.43], [-1.01, -1.02, 30.12], [1.35, -5.17, 30.2], [3.76, -6.57, 30.22], [1.38, -7.95, 30.23], [-4.26, -1.08, 28.15], [2.94, -7.91, 28.1], [0.55, -6.58, 28.15], [-1.87, -2.45, 28.12]], "relaxed_positions_A": [[-4.76, -2.75, 7.1], [-1.06, -4.08, 7.7], [0.32, -1.86, 7.31], [-4.78, -2.74, 8.71], [-0.17, -2.9, 8.48], [-1.51, -2.47, 9.6], [0.56, -4.13, 9.62], [-1.46, -5.79, 9.66], [-3.9, -6.66, 9.51], [-4.33, -4.22, 9.5], [0.88, -1.7, 9.68], [-2.36, -1.34, 10.66], [-4.87, -5.57, 10.64], [-0.95, -4.41, 11.7], [-2.9, -2.76, 11.68], [-0.93, -1.12, 11.72], [-5.74, -4.39, 11.68], [-5.27, -6.93, 11.72], [-3.38, -5.26, 11.65], [-2.41, -4.15, 12.73], [-9.58, -0.0, 12.75], [0.96, -3.88, 13.78], [0.48, -1.38, 13.78], [-1.44, -3.04, 13.78], [-3.84, -3.88, 13.78], [-1.91, -5.54, 13.78], [-3.84, -7.19, 13.78], [0.0, -2.77, 14.82], [-4.8, -2.77, 14.82], [-0.96, -1.66, 15.86], [-0.48, -4.15, 15.86], [1.44, -2.5, 15.86], [-3.35, -5.81, 15.86], [-5.28, -4.15, 15.86], [-3.35, -2.5, 15.86], [-2.4, -1.38, 16.9], [-4.8, -5.54, 16.9], [-6.24, -5.26, 17.94], [-4.31, -6.92, 17.94], [0.96, -4.43, 17.94], [-1.44, -5.26, 17.94], [-1.91, -2.77, 17.94], [-3.84, -4.43, 17.94], [0.0, 0.0, 18.98], [-2.4, -4.15, 18.98], [1.44, -3.04, 20.02], [-0.48, -1.38, 20.02], [-5.75, -3.88, 20.02], [-3.35, -3.04, 20.02], [-2.88, -5.54, 20.02], [-0.96, -3.88, 20.02], [0.02, -2.78, 21.05], [-4.82, -2.77, 21.08], [-3.84, -6.59, 22.16], [-4.43, -4.14, 22.17], [0.93, -1.71, 22.19], [-1.45, -2.55, 22.05], [0.59, -4.18, 22.04], [-1.42, -5.75, 22.02], [-4.84, -5.56, 23.27], [-2.36, -1.38, 23.04], [-5.82, -4.58, 24.44], [-5.1, -6.97, 24.37], [-3.39, -5.14, 24.24], [-0.89, -4.27, 23.95], [-3.02, -2.74, 24.02], [-0.95, -1.2, 24.14], [2.26, -4.27, 25.47], [-2.25, -4.02, 24.99], [-1.83, -5.33, 26.03], [0.6, -3.86, 26.09], [-1.79, -2.71, 26.01], [-2.36, -6.9, 7.1], [1.34, -8.23, 7.7], [2.72, -6.01, 7.31], [-2.38, -6.89, 8.71], [2.22, -7.05, 8.48], [0.88, -6.62, 9.6], [2.95, -8.28, 9.62], [-3.86, -1.64, 9.66], [-6.3, -2.5, 9.51], [-6.73, -0.06, 9.5], [3.28, -5.86, 9.68], [0.04, -5.49, 10.66], [-7.27, -1.41, 10.64], [-3.35, -0.26, 11.7], [-0.5, -6.91, 11.68], [1.46, -5.27, 11.72], [-8.13, -0.23, 11.68], [-7.67, -2.78, 11.72], [-5.78, -1.11, 11.65], [-0.01, -8.3, 12.73], [-7.18, -4.15, 12.75], [3.35, -8.03, 13.78], [2.88, -5.54, 13.78], [0.96, -7.19, 13.78], [-1.44, -8.03, 13.78], [-4.31, -1.38, 13.78], [-6.24, -3.04, 13.78], [2.4, -6.92, 14.82], [-2.4, -6.92, 14.82], [1.44, -5.81, 15.86], [-2.88, 0.0, 15.86], [3.84, -6.65, 15.86], [-5.75, -1.66, 15.86], [-7.68, 0.0, 15.86], [-0.96, -6.65, 15.86], [0.0, -5.54, 16.9], [-7.19, -1.38, 16.9], [-8.63, -1.11, 17.94], [-6.71, -2.77, 17.94], [-1.44, -0.27, 17.94], [-3.84, -1.11, 17.94], [0.48, -6.92, 17.94], [-6.24, -0.27, 17.94], [2.4, -4.15, 18.98], [-4.8, 0.0, 18.98], [3.84, -7.19, 20.02], [1.91, -5.54, 20.02], [-3.35, -8.03, 20.02], [-0.96, -7.19, 20.02], [-5.28, -1.38, 20.02], [1.44, -8.03, 20.02], [2.41, -6.93, 21.05], [-2.41, -6.92, 21.08], [-6.24, -2.44, 22.16], [-2.02, -8.29, 22.18], [3.33, -5.87, 22.2], [0.97, -6.67, 22.07], [-1.82, -0.03, 22.02], [-3.82, -1.61, 22.02], [-7.25, -1.41, 23.26], [0.04, -5.52, 23.06], [-8.21, -0.43, 24.43], [-7.54, -2.81, 24.37], [-5.79, -1.02, 24.25], [-3.31, -0.16, 23.95], [-0.63, -6.92, 23.96], [1.41, -5.34, 24.22], [-0.18, -0.17, 25.45], [0.13, -8.18, 24.97], [-4.27, -1.07, 26.17], [2.96, -8.06, 25.96], [0.44, -6.88, 26.04], [-7.45, -0.98, 38.91], [-5.06, -5.12, 39.0], [2.17, -3.75, 39.0], [-5.07, -2.39, 39.0], [-5.85, -3.76, 36.91], [-3.45, -7.9, 36.85], [-5.85, -0.98, 36.86], [1.34, -2.37, 36.85], [0.54, -3.75, 34.65], [-6.65, -2.37, 34.65], [0.54, -0.98, 34.65], [2.94, -5.14, 34.65], [-7.45, -0.99, 32.48], [-5.06, -5.14, 32.45], [2.14, -3.75, 32.45], [-5.05, -2.37, 32.45], [-5.86, -3.76, 30.26], [-3.47, -7.92, 30.25], [-5.83, -1.0, 30.25], [1.33, -2.38, 30.22], [0.57, -3.76, 28.09], [-6.63, -2.4, 28.11], [-9.02, -0.87, 27.93], [-6.63, -5.06, 27.97], [-2.65, -3.75, 38.91], [-0.27, -7.88, 39.0], [-2.63, -6.52, 39.0], [-0.27, -5.16, 39.0], [-1.05, -6.53, 36.91], [-3.45, -2.37, 36.85], [-1.05, -3.75, 36.86], [-3.45, -5.14, 36.85], [-4.25, -6.52, 34.65], [-1.85, -5.14, 34.65], [-4.25, -3.75, 34.65], [-1.85, -7.9, 34.65], [-2.64, -3.76, 32.5], [-0.25, -7.91, 32.45], [-2.67, -6.52, 32.44], [-0.24, -5.14, 32.44], [-1.04, -6.53, 30.24], [-3.44, -2.36, 30.26], [-1.04, -3.76, 30.25], [-3.47, -5.14, 30.27], [-4.3, -6.53, 28.18], [-1.9, -5.18, 28.19], [-4.33, -3.8, 28.14], [-1.87, -7.9, 28.16], [2.14, -6.51, 38.91], [-0.27, -2.35, 39.0], [-2.63, -0.98, 39.0], [4.52, -7.93, 39.0], [-1.05, -0.99, 36.91], [1.34, -5.13, 36.85], [3.74, -6.52, 36.86], [1.34, -7.9, 36.85], [-4.25, -0.98, 34.65], [2.94, -7.9, 34.65], [0.54, -6.52, 34.65], [-1.85, -2.37, 34.65], [2.14, -6.52, 32.49], [-0.24, -2.37, 32.44], [-2.65, -0.99, 32.45], [4.55, -7.91, 32.45], [-1.04, -0.99, 30.16], [1.34, -5.13, 30.22], [3.75, -6.52, 30.24], [1.36, -7.92, 30.26], [-4.25, -1.05, 28.17], [2.94, -7.88, 28.12], [0.55, -6.56, 28.17], [-1.86, -2.41, 28.15]], "largest_force_eV_per_A": 0.095}, "notes_on_the_results": {"warnings": ["AlF₃'s bare levels, and so the dipole, are those of its partly filled plane, and may be far from a real surface's. So may the line-up, where the crystals hardly bond.", "Alone, the slab of AlF₃ has rearranged, moving an atom of F by 1.6 Å. Its bare levels are that slab's, and the work is measured against it."]}, "run_times": ["structure search with the learned potential PET-MAD and D3 (216 atoms): 798 s on 16 vCPUs (Intel Xeon).", "r²SCAN+rVV10 potentials and edges of a bulk crystal in our DFT code (8 atoms): 9 s on 16 vCPUs (AMD EPYC).", "HSE06 band edges of a bulk crystal in our DFT code (8 atoms): 10 s on 16 vCPUs (Intel Xeon).", "r²SCAN+rVV10 relaxation of a slab in our DFT code, 5 runs (72 to 216 atoms): 109 to 1,620 s each on 16 vCPUs (Intel Xeon).", "r²SCAN+rVV10 single point of a slab in our DFT code, 2 runs (216 atoms): 240 to 326 s each on 60 vCPUs (Intel Xeon).", "r²SCAN+rVV10 single point of a slab in our DFT code, 3 runs (72 to 144 atoms): 73 to 261 s each on 16 vCPUs (AMD EPYC, Intel Xeon)."]}